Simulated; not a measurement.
{"material": "P2₁/c La₂SiO₅(010) on P-4m2 CdZnTe₂(100) [zincblende (110)]", "family": "junctions of semiconductors and insulators", "design": {"substrate": "CdZnTe2", "film": "La2SiO5", "fit": 1}, "method": "One abrupt interface between two stoichiometric slabs in vacuum, at 0 K, with the film strained to the substrate. Indices are on the axes of each space group's standard setting. Each crystal was relaxed beforehand in r²SCAN+rVV10 in VASP. The learned potential PET-MAD ranked its faces and endings, and with D3 chose the arrangement, and but for magnetic metals and some other magnets set the film's thinning and inner displacements and each slab's far face, which DFT holds as they are. r²SCAN+rVV10 in our DFT code (PAW, 480 eV, dipole correction) relaxed up to 6 Å on each side of the interface, and the same atoms of each slab alone, for up to three pairs of endings. The values are those of the pair with the highest work of separation less the cost of its two cuts, which is the potential's less what the bare slabs gain in DFT. Band edges are those of the unstrained bulk crystals in HSE06, plus any spin–orbit shift from r²SCAN in VASP, lined up by the atoms' potentials in each slab's middle, and followed to the interface along any field there.", "check_against_measurements": {"summary": "The valence offsets were compared with published measurements on 103 pairs, whatever face was measured, and the conduction offsets on 40, many of them derived from measured gaps. They were 0.91 and 0.93 eV off (root mean square). Half of the valence offsets were within 0.38 eV, but 19 missed by over 1 eV, and the worst by 3.9 eV. Sorted afterwards, those with a face that is said to be made neutral by a partly filled plane, or with a warning of a field, did no better than predicting no change, and those with a gap of over 6 eV were about 1.2 eV off. The work and the dipole are unchecked. About a fifth of the library was added after this comparison: most of its magnets, ordered alloys and semimetals, every crystal of over 24 atoms, and those with Pr, Nd or a noble gas.", "properties": {"valence offset": {"bar": "missed, with a mean error in a change of 0.92 eV, against a bar of 0.35 and 1.76 for predicting no change", "least_change_taken_as_resolved": "0.95 eV"}, "conduction offset": {"bar": "missed, with a mean error in a change of 0.70 eV, against a bar of 0.35 and 1.42 for predicting no change", "least_change_taken_as_resolved": "0.95 eV"}}}, "warnings": ["Under this face, CdZnTe₂'s ordered cell has planes with unlike shares of Cd and Zn, where a random alloy's are alike. So its bare levels and the values belong to this ordering and ending, and needn't be the alloy's.", "CdZnTe₂ is a small ordered cell, which stands for a crystal whose mixed atoms are usually disordered. Its gap and band edges may differ from a random one's by a few tenths of an eV.", "Only those faces of La₂SiO₅ that have small cells were tried, so it may have one of lower energy.", "Nothing tests how far the two crystals would react in time, or whether this interface could be grown. Other faces, endings or oxygen contents can give very different values."], "substrate": {"formula": "CdZnTe2", "space_group": "P-4m2", "lattice_lengths_A": [4.431, 4.431, 6.381], "face": "(100)", "cells_in_the_ending": 1, "outer_planes_before_relaxing": "CdTe, ZnTe at 2.2 Å", "on_the_relaxed_bare_face": "each element's outermost atom lies at a depth of 0.0 Å for Te, 0.7 Å for Cd and 2.3 Å for Zn", "hse06_gap_eV": 1.53, "r2scan_rvv10_gap_without_spin_orbit_coupling_eV": 1.36, "spin_orbit_coupling_included": true, "bare_ionisation_energy_eV": 5.32, "bare_electron_affinity_eV": 3.79}, "film": {"formula": "La2SiO5", "space_group": "P2_1/c", "lattice_lengths_A": [9.279, 7.502, 7.012], "face": "(010)", "cells_in_the_ending": 1, "outer_planes_before_relaxing": "O, La₂O₂ at 0.8 Å, SiO at 1.3 Å, O at 1.6 Å", "on_the_relaxed_bare_face": "each element's outermost atom lies at a depth of 0.0 Å for O, 0.8 Å for La and 1.2 Å for Si", "note": "The lattice lengths are the unstrained crystal's, and the bare levels the strained film's.", "hse06_gap_eV": 6.24, "r2scan_rvv10_gap_without_spin_orbit_coupling_eV": 5.07, "spin_orbit_coupling_included": true, "bare_ionisation_energy_eV": 6.49, "bare_electron_affinity_eV": 0.25}, "fit": "2 cells of La₂SiO₅(010) on 4 of CdZnTe₂(100), with [100] along [010], in 113.1 Å² and 240 atoms; the film is strained by −3.6% and −4.9% in the plane and +6.3% along its normal", "values": {"valence_offset_eV": -3.06, "conduction_offset_eV": 1.66, "work_of_separation_J_per_m2": 0.82, "shortest_distance_across_A": 2.24, "interface_dipole_eV": -1.88, "alignment": "straddling (type I), with the lower conduction edge in CdZnTe₂ and the higher valence edge in CdZnTe₂"}, "standard_errors": {}, "definitions": {"valence_offset_eV": "The film's valence edge less the substrate's.", "conduction_offset_eV": "The film's conduction edge less the substrate's.", "work_of_separation_J_per_m2": "The energy to part the interface into two relaxed slabs, with the film still strained.", "shortest_distance_across_A": "The shortest distance between an atom of the substrate and one of the film.", "interface_dipole_eV": "How far joining raises the film's levels against the substrate's, from where a common vacuum level puts them."}, "search": ["the learned potential PET-MAD, with D3's dispersion, relaxed 32 placings of 2 pairs of endings, and has a work of separation of 0.83 J/m² for this one", "CdZnTe₂ ends, before relaxing and in one cell of its face, in CdTe, ZnTe at 2.2 Å", "La₂SiO₅ ends, before relaxing and in one cell of its face, in O, La₂O₂ at 0.8 Å, SiO at 1.3 Å, O at 1.6 Å", "CdZnTe₂'s indices are on its ordered cell's axes, and its (100) is the (110) face of its parent zincblende"], "other_endings": ["in the same DFT with CdZnTe₂ ending in ZnTe, CdTe at 2.2 Å, which ranks 0.10 J/m² behind: valence offset −2.68 eV, conduction offset +2.03 eV, dipole −1.61 eV and work of separation 0.72 J/m², with a bare ionisation energy of 5.42 eV for CdZnTe₂ and O–Zn nearest across (its joined cell's furthest atom, of O, moved 0.79 Å)"], "bonding": "shortest distance across 2.24 Å (O–Cd, the film's atom first); contacts within 1.17 times their covalent radii and 0.7 Å of both atoms' shortest: O–Cd 4.4 per nm² at 2.24–2.44 Å, La–Te 4.4 per nm² at 3.23–3.54 Å", "structure": {"cell_A": [[-8.861, 0.0, 0.0], [-4.431, -12.761, 0.0], [0.0, 0.0, 56.0]], "symbols": "Zn Te Cd Te Zn Te Cd Te Zn Te Cd Te Zn Te Cd Te Zn Te Cd Te Zn Te Cd Te Zn Te Cd Te Zn Te Cd Te Zn Te Cd Te Zn Te Cd Te Zn Te Cd Te Zn Te Cd Te Zn Te Cd Te Zn Te Cd Te Zn Te Cd Te Zn Te Cd Te Zn Te Cd Te Zn Te Cd Te Zn Te Cd Te Zn Te Cd Te O La O O La Si O O O O Si La O O La O O La O O La Si O O O O Si La O O La O O La O O La Si O O O O Si La O O La O O La O O La Si O O O O Si La O O La O O La O O La Si O O O O Si La O O La O O La O O La Si O O O O Si La O O La O O La O O La Si O O O O Si La O O La O O La O O La Si O O O O Si La O O La O O La O O La Si O O O O Si La O O La O O La O O La Si O O O O Si La O O La O", "substrate_atoms": 80, "positions_from_the_learned_potential_A": [[-6.65, -3.6, 8.12], [-8.86, -4.74, 7.34], [-8.86, -6.29, 9.68], [-6.65, -1.66, 9.85], [-6.65, -3.19, 12.0], [-8.86, -4.65, 12.0], [-8.86, -6.38, 14.22], [-6.65, -1.73, 14.22], [-6.65, -3.19, 16.44], [-8.86, -4.65, 16.44], [-8.86, -6.38, 18.65], [-6.65, -1.73, 18.65], [-6.65, -3.19, 20.87], [-8.86, -4.65, 20.87], [-8.83, -6.43, 23.03], [-6.65, -1.64, 22.96], [-6.62, -3.13, 25.09], [-8.82, -4.62, 25.16], [-8.96, -6.32, 27.33], [-6.5, -1.55, 27.15], [-2.22, -3.6, 8.12], [-4.43, -4.74, 7.34], [-4.43, -6.29, 9.68], [-2.22, -1.66, 9.85], [-2.22, -3.19, 12.0], [-4.43, -4.65, 12.0], [-4.43, -6.38, 14.22], [-2.22, -1.73, 14.22], [-2.22, -3.19, 16.44], [-4.43, -4.65, 16.44], [-4.43, -6.38, 18.65], [-2.22, -1.73, 18.65], [-2.22, -3.19, 20.87], [-4.43, -4.65, 20.87], [-4.41, -6.34, 23.12], [-2.25, -1.68, 23.05], [-2.17, -3.17, 25.21], [-4.43, -4.6, 25.36], [-4.81, -6.3, 27.56], [-1.83, -1.85, 27.45], [-6.65, -9.98, 8.12], [-8.86, -11.12, 7.34], [-8.86, -12.67, 9.68], [-6.65, -8.04, 9.85], [-6.65, -9.57, 12.0], [-8.86, -11.03, 12.0], [-4.43, 0.0, 14.22], [-6.65, -8.11, 14.22], [-6.65, -9.57, 16.44], [-8.86, -11.03, 16.44], [-4.43, 0.0, 18.65], [-6.65, -8.11, 18.65], [-6.65, -9.57, 20.87], [-8.86, -11.03, 20.87], [-8.87, -12.66, 23.17], [-6.6, -8.1, 23.07], [-6.67, -9.55, 25.28], [-8.88, -11.0, 25.45], [-4.07, -0.21, 27.48], [-6.88, -8.21, 27.55], [-11.08, -9.98, 8.12], [-4.43, -11.12, 7.34], [-4.43, -12.67, 9.68], [-11.08, -8.04, 9.85], [-11.08, -9.57, 12.0], [-4.43, -11.03, 12.0], [0.0, 0.0, 14.22], [-11.08, -8.11, 14.22], [-11.08, -9.57, 16.44], [-4.43, -11.03, 16.44], [0.0, 0.0, 18.65], [-11.08, -8.11, 18.65], [-11.08, -9.57, 20.87], [-4.43, -11.03, 20.87], [-4.46, -12.71, 23.14], [-11.07, -8.1, 23.04], [-11.14, -9.52, 25.26], [-4.45, -11.0, 25.38], [-13.05, -12.59, 27.74], [-11.27, -7.97, 27.38], [-6.16, -6.08, 48.66], [-7.31, -7.96, 47.86], [-10.33, -11.78, 47.75], [-9.45, -8.78, 47.78], [-10.95, -7.09, 47.6], [-5.23, -5.74, 47.42], [-8.73, -6.21, 47.34], [-6.59, -9.98, 46.89], [-5.32, -7.12, 46.48], [-12.26, -10.95, 46.31], [-6.74, -11.45, 46.22], [-9.95, -10.08, 45.88], [-11.5, -8.2, 45.7], [-10.49, -5.43, 45.76], [-4.82, -9.19, 45.33], [-5.83, -11.49, 44.9], [-6.97, -8.24, 44.63], [-5.92, -5.98, 44.13], [-9.41, -8.71, 43.77], [-10.4, -11.45, 43.85], [-10.98, -6.81, 43.73], [-7.9, -8.34, 43.34], [-4.48, -7.72, 43.3], [-4.23, -10.24, 42.99], [-7.82, -6.93, 42.52], [-7.51, -9.44, 42.2], [-4.12, -8.83, 42.17], [-9.86, -10.33, 41.78], [-10.47, -5.72, 41.68], [-11.47, -8.44, 41.75], [-6.07, -11.21, 41.42], [-5.03, -8.95, 40.85], [-6.14, -5.76, 40.67], [-7.18, -8.02, 40.11], [-10.37, -11.63, 39.78], [-9.37, -8.91, 39.84], [-10.97, -7.14, 39.75], [-5.23, -5.65, 39.35], [-8.61, -6.25, 39.32], [-6.71, -10.12, 39.01], [-5.3, -7.05, 38.53], [-12.26, -10.91, 38.21], [-6.78, -11.52, 38.19], [-9.9, -10.03, 37.79], [-11.51, -8.25, 37.69], [-10.51, -5.54, 37.76], [-4.83, -9.15, 37.43], [-5.88, -11.41, 36.87], [-6.98, -8.22, 36.68], [-5.94, -5.96, 36.12], [-9.4, -8.73, 35.79], [-10.4, -11.44, 35.86], [-11.01, -6.84, 35.76], [-7.88, -8.33, 35.37], [-4.5, -7.72, 35.34], [-4.19, -10.24, 35.03], [-7.7, -6.92, 34.51], [-7.53, -9.45, 34.23], [-4.14, -8.84, 34.22], [-9.89, -10.35, 33.73], [-10.5, -5.71, 33.74], [-11.48, -8.48, 33.81], [-6.12, -11.18, 33.36], [-5.12, -8.92, 32.96], [-6.43, -5.24, 31.77], [-7.17, -7.97, 32.1], [-10.43, -11.7, 31.62], [-9.22, -8.99, 31.89], [-11.09, -7.15, 31.81], [-5.15, -5.74, 30.92], [-8.83, -6.32, 31.46], [-6.78, -10.14, 30.91], [-5.2, -7.34, 30.69], [-11.81, -11.36, 29.47], [-6.84, -11.61, 30.14], [-9.76, -9.98, 29.83], [-11.59, -8.97, 30.62], [-10.63, -5.63, 29.79], [-4.62, -9.47, 29.67], [-5.67, -11.57, 29.06], [-12.8, -12.46, 48.66], [-0.67, -1.57, 47.86], [-3.69, -5.4, 47.75], [-2.8, -2.4, 47.78], [-4.31, -0.71, 47.6], [-11.87, -12.12, 47.42], [-6.51, -12.59, 47.34], [-8.8, -3.6, 46.89], [-7.54, -0.74, 46.48], [-5.62, -4.57, 46.31], [-8.96, -5.07, 46.22], [-3.31, -3.7, 45.88], [-4.85, -1.82, 45.7], [-8.27, -11.81, 45.76], [-7.03, -2.81, 45.33], [-8.05, -5.11, 44.9], [-9.19, -1.86, 44.63], [-12.57, -12.36, 44.13], [-2.77, -2.33, 43.77], [-3.76, -5.07, 43.85], [-4.33, -0.42, 43.73], [-1.26, -1.96, 43.34], [-6.69, -1.34, 43.3], [-6.44, -3.86, 42.99], [-1.17, -0.55, 42.52], [-9.72, -3.06, 42.2], [-6.34, -2.45, 42.17], [-3.21, -3.95, 41.78], [-8.26, -12.1, 41.68], [-4.83, -2.06, 41.75], [-8.29, -4.83, 41.42], [-7.24, -2.57, 40.85], [-12.78, -12.14, 40.67], [-9.4, -1.64, 40.11], [-3.72, -5.25, 39.78], [-2.72, -2.53, 39.84], [-4.32, -0.76, 39.75], [-11.88, -12.03, 39.35], [-6.4, -12.63, 39.32], [-8.93, -3.74, 39.01], [-7.52, -0.67, 38.53], [-5.61, -4.53, 38.21], [-8.99, -5.14, 38.19], [-3.26, -3.65, 37.79], [-4.86, -1.87, 37.69], [-8.29, -11.92, 37.76], [-7.04, -2.77, 37.43], [-8.09, -5.03, 36.87], [-9.2, -1.83, 36.68], [-12.58, -12.34, 36.12], [-2.75, -2.35, 35.79], [-3.75, -5.06, 35.86], [-4.36, -0.46, 35.76], [-1.24, -1.95, 35.37], [-6.72, -1.34, 35.34], [-6.41, -3.86, 35.03], [-1.08, -0.54, 34.52], [-9.73, -3.07, 34.24], [-6.35, -2.46, 34.21], [-3.24, -3.96, 33.78], [-8.29, -12.1, 33.71], [-4.83, -2.09, 33.8], [-8.34, -4.81, 33.4], [-7.29, -2.54, 32.92], [-4.16, -11.79, 31.97], [-0.54, -1.54, 32.16], [-3.82, -5.27, 31.76], [-2.65, -2.54, 31.97], [-4.41, -0.78, 31.78], [-11.85, -12.15, 30.91], [-6.64, -12.68, 31.36], [-9.1, -3.77, 31.01], [-7.55, -0.98, 30.62], [-5.02, -5.0, 29.46], [-9.14, -5.25, 30.26], [-3.01, -3.6, 29.91], [-4.84, -2.32, 30.19], [-8.32, -11.93, 29.55], [-6.85, -3.19, 29.87], [-8.1, -5.17, 29.05]], "relaxed_positions_A": [[-6.65, -3.6, 8.12], [-8.86, -4.74, 7.34], [-8.86, -6.29, 9.68], [-6.65, -1.66, 9.85], [-6.65, -3.19, 12.0], [-8.86, -4.65, 12.0], [-8.86, -6.38, 14.22], [-6.65, -1.73, 14.22], [-6.65, -3.19, 16.44], [-8.86, -4.65, 16.44], [-8.86, -6.38, 18.65], [-6.65, -1.73, 18.65], [-6.65, -3.19, 20.87], [-8.86, -4.65, 20.87], [-8.83, -6.43, 23.04], [-6.65, -1.63, 22.96], [-6.62, -3.12, 25.1], [-8.81, -4.61, 25.17], [-8.97, -6.31, 27.34], [-6.5, -1.55, 27.16], [-2.22, -3.6, 8.12], [-4.43, -4.74, 7.34], [-4.43, -6.29, 9.68], [-2.22, -1.66, 9.85], [-2.22, -3.19, 12.0], [-4.43, -4.65, 12.0], [-4.43, -6.38, 14.22], [-2.22, -1.73, 14.22], [-2.22, -3.19, 16.44], [-4.43, -4.65, 16.44], [-4.43, -6.38, 18.65], [-2.22, -1.73, 18.65], [-2.22, -3.19, 20.87], [-4.43, -4.65, 20.87], [-4.41, -6.34, 23.13], [-2.26, -1.68, 23.05], [-2.17, -3.16, 25.23], [-4.43, -4.61, 25.36], [-4.82, -6.31, 27.57], [-1.83, -1.82, 27.45], [-6.65, -9.98, 8.12], [-8.86, -11.12, 7.34], [-8.86, -12.67, 9.68], [-6.65, -8.04, 9.85], [-6.65, -9.57, 12.0], [-8.86, -11.03, 12.0], [-4.43, 0.0, 14.22], [-6.65, -8.11, 14.22], [-6.65, -9.57, 16.44], [-8.86, -11.03, 16.44], [-4.43, 0.0, 18.65], [-6.65, -8.11, 18.65], [-6.65, -9.57, 20.87], [-8.86, -11.03, 20.87], [-8.87, -12.66, 23.17], [-6.6, -8.1, 23.07], [-6.68, -9.54, 25.28], [-8.89, -10.99, 25.45], [-4.07, -0.22, 27.49], [-6.89, -8.2, 27.55], [-11.08, -9.98, 8.12], [-4.43, -11.12, 7.34], [-4.43, -12.67, 9.68], [-11.08, -8.04, 9.85], [-11.08, -9.57, 12.0], [-4.43, -11.03, 12.0], [0.0, 0.0, 14.22], [-11.08, -8.11, 14.22], [-11.08, -9.57, 16.44], [-4.43, -11.03, 16.44], [0.0, 0.0, 18.65], [-11.08, -8.11, 18.65], [-11.08, -9.57, 20.87], [-4.43, -11.03, 20.87], [-4.47, -12.71, 23.15], [-11.07, -8.09, 23.04], [-11.15, -9.51, 25.26], [-4.46, -11.0, 25.39], [-13.03, -12.58, 27.75], [-11.27, -7.96, 27.38], [-6.15, -6.09, 48.67], [-7.31, -7.96, 47.87], [-10.33, -11.78, 47.76], [-9.44, -8.79, 47.79], [-10.95, -7.1, 47.6], [-5.22, -5.75, 47.42], [-8.72, -6.22, 47.35], [-6.58, -9.99, 46.9], [-5.32, -7.13, 46.49], [-12.26, -10.96, 46.32], [-6.74, -11.46, 46.23], [-9.95, -10.09, 45.89], [-11.49, -8.21, 45.71], [-10.48, -5.44, 45.77], [-4.81, -9.2, 45.34], [-5.83, -11.49, 44.91], [-6.97, -8.25, 44.64], [-5.92, -5.98, 44.14], [-9.41, -8.72, 43.78], [-10.4, -11.45, 43.86], [-10.98, -6.81, 43.74], [-7.9, -8.34, 43.34], [-4.47, -7.72, 43.31], [-4.22, -10.25, 42.99], [-7.82, -6.93, 42.52], [-7.5, -9.45, 42.21], [-4.12, -8.84, 42.18], [-9.85, -10.33, 41.78], [-10.47, -5.73, 41.69], [-11.47, -8.45, 41.76], [-6.07, -11.21, 41.42], [-5.02, -8.96, 40.86], [-6.13, -5.77, 40.68], [-7.18, -8.02, 40.12], [-10.36, -11.64, 39.78], [-9.36, -8.92, 39.85], [-10.96, -7.14, 39.75], [-5.23, -5.65, 39.36], [-8.61, -6.26, 39.33], [-6.71, -10.13, 39.02], [-5.3, -7.06, 38.53], [-12.25, -10.92, 38.22], [-6.77, -11.53, 38.19], [-9.9, -10.04, 37.8], [-11.5, -8.26, 37.7], [-10.5, -5.54, 37.77], [-4.82, -9.16, 37.44], [-5.87, -11.41, 36.87], [-6.98, -8.22, 36.69], [-5.93, -5.97, 36.13], [-9.39, -8.73, 35.8], [-10.4, -11.45, 35.87], [-11.01, -6.85, 35.77], [-7.88, -8.34, 35.37], [-4.5, -7.73, 35.35], [-4.19, -10.24, 35.03], [-7.69, -6.93, 34.51], [-7.54, -9.46, 34.23], [-4.13, -8.84, 34.22], [-9.88, -10.34, 33.74], [-10.5, -5.71, 33.75], [-11.47, -8.48, 33.81], [-6.1, -11.19, 33.38], [-5.11, -8.93, 32.96], [-6.44, -5.23, 31.77], [-7.17, -7.98, 32.11], [-10.43, -11.71, 31.64], [-9.23, -8.99, 31.88], [-11.08, -7.15, 31.82], [-5.16, -5.75, 30.93], [-8.83, -6.32, 31.46], [-6.79, -10.14, 30.91], [-5.21, -7.34, 30.71], [-11.82, -11.37, 29.48], [-6.83, -11.61, 30.15], [-9.76, -9.99, 29.85], [-11.59, -8.95, 30.6], [-10.62, -5.64, 29.78], [-4.63, -9.47, 29.68], [-5.67, -11.57, 29.06], [-12.8, -12.47, 48.67], [-0.66, -1.58, 47.87], [-3.68, -5.4, 47.76], [-2.8, -2.41, 47.79], [-4.3, -0.72, 47.6], [-11.87, -12.13, 47.42], [-6.51, -12.6, 47.35], [-8.8, -3.61, 46.9], [-7.53, -0.75, 46.49], [-5.61, -4.58, 46.32], [-8.95, -5.08, 46.23], [-3.3, -3.71, 45.89], [-4.85, -1.83, 45.71], [-8.27, -11.82, 45.77], [-7.03, -2.82, 45.34], [-8.04, -5.11, 44.91], [-9.18, -1.87, 44.64], [-12.57, -12.36, 44.14], [-2.76, -2.34, 43.78], [-3.75, -5.07, 43.86], [-4.33, -0.43, 43.74], [-1.25, -1.96, 43.34], [-6.69, -1.34, 43.31], [-6.44, -3.87, 42.99], [-1.17, -0.55, 42.52], [-9.72, -3.07, 42.21], [-6.34, -2.46, 42.18], [-3.21, -3.95, 41.78], [-8.25, -12.11, 41.69], [-4.82, -2.07, 41.76], [-8.29, -4.83, 41.42], [-7.24, -2.58, 40.86], [-12.78, -12.15, 40.68], [-9.39, -1.64, 40.12], [-3.72, -5.26, 39.78], [-2.72, -2.54, 39.85], [-4.32, -0.76, 39.75], [-11.88, -12.03, 39.36], [-6.4, -12.64, 39.33], [-8.92, -3.74, 39.02], [-7.51, -0.68, 38.53], [-5.61, -4.54, 38.22], [-8.99, -5.15, 38.19], [-3.26, -3.66, 37.8], [-4.86, -1.88, 37.7], [-8.29, -11.92, 37.77], [-7.04, -2.78, 37.44], [-8.09, -5.03, 36.87], [-9.19, -1.84, 36.69], [-12.58, -12.35, 36.13], [-2.75, -2.35, 35.8], [-3.75, -5.07, 35.87], [-4.36, -0.47, 35.77], [-1.24, -1.96, 35.37], [-6.72, -1.35, 35.35], [-6.4, -3.86, 35.03], [-1.07, -0.54, 34.52], [-9.73, -3.07, 34.24], [-6.35, -2.46, 34.21], [-3.22, -3.94, 33.8], [-8.29, -12.1, 33.73], [-4.83, -2.09, 33.79], [-8.32, -4.82, 33.41], [-7.29, -2.55, 32.92], [-4.17, -11.79, 31.98], [-0.54, -1.55, 32.15], [-3.83, -5.29, 31.78], [-2.65, -2.55, 31.95], [-4.4, -0.78, 31.79], [-11.85, -12.15, 30.92], [-6.64, -12.68, 31.37], [-9.1, -3.77, 31.01], [-7.55, -0.99, 30.63], [-5.02, -5.01, 29.47], [-9.13, -5.25, 30.26], [-3.01, -3.62, 29.93], [-4.83, -2.32, 30.2], [-8.32, -11.93, 29.55], [-6.84, -3.2, 29.91], [-8.08, -5.17, 29.05]], "largest_force_eV_per_A": 0.076}, "notes_on_the_results": {"warnings": ["In the slab of La₂SiO₅, the elements' potentials have shifted from the bulk's by amounts that differ by 0.27 eV, and their mean places its edges."]}, "run_times": ["structure search with the learned potential PET-MAD and D3 (240 atoms): 1,011 s on 16 vCPUs (AMD EPYC).", "r²SCAN+rVV10 potentials and edges of a bulk crystal in our DFT code, 2 runs (4 to 32 atoms): 5 to 19 s each on 16 vCPUs (AMD EPYC, Intel Xeon).", "HSE06 band edges of a bulk crystal in our DFT code (4 atoms): 8 s on 16 vCPUs (AMD EPYC).", "HSE06 band edges of a bulk crystal in our DFT code (32 atoms): 12 s on 60 vCPUs (AMD EPYC).", "r²SCAN+rVV10 relaxation of a slab in our DFT code, 5 runs (80 to 240 atoms): 88 to 1,653 s each on 16 vCPUs (AMD EPYC).", "r²SCAN+rVV10 single point of a slab in our DFT code, 2 runs (240 atoms): 275 to 280 s each on 60 vCPUs (AMD EPYC).", "r²SCAN+rVV10 single point of a slab in our DFT code, 3 runs (80 to 160 atoms): 101 to 204 s each on 16 vCPUs (AMD EPYC, Intel Xeon)."]}